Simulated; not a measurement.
{"material": "P31c Si₃N₄(10-10) on P2₁/c Ba₃P₁₄(10-1)", "family": "junctions of semiconductors and insulators", "design": {"substrate": "Ba3P14", "film": "Si3N4 P31c", "fit": 1}, "method": "One abrupt interface between two stoichiometric slabs in vacuum, at 0 K, with the film strained to the substrate. Indices are on the axes of each space group's standard setting. Each crystal was relaxed beforehand in r²SCAN+rVV10 in VASP. The learned potential PET-MAD ranked its faces and endings, and with D3 chose the arrangement, and but for magnetic metals and some other magnets set the film's thinning and inner displacements and each slab's far face, which DFT holds as they are. r²SCAN+rVV10 in our DFT code (PAW, 480 eV, dipole correction) relaxed up to 6 Å on each side of the interface, and the same atoms of each slab alone, for up to three pairs of endings. The values are those of the pair with the highest work of separation less the cost of its two cuts, which is the potential's less what the bare slabs gain in DFT. Band edges are those of the unstrained bulk crystals in HSE06, plus any spin–orbit shift from r²SCAN in VASP, lined up by the atoms' potentials in each slab's middle, and followed to the interface along any field there.", "check_against_measurements": {"summary": "The valence offsets were compared with published measurements on 103 pairs, whatever face was measured, and the conduction offsets on 40, many of them derived from measured gaps. They were 0.91 and 0.93 eV off (root mean square). Half of the valence offsets were within 0.38 eV, but 19 missed by over 1 eV, and the worst by 3.9 eV. Sorted afterwards, those with a face that is said to be made neutral by a partly filled plane, or with a warning of a field, did no better than predicting no change, and those with a gap of over 6 eV were about 1.2 eV off. The work and the dipole are unchecked. About a fifth of the library was added after this comparison: most of its magnets, ordered alloys and semimetals, every crystal of over 24 atoms, and those with Pr, Nd or a noble gas.", "properties": {"valence offset": {"bar": "missed, with a mean error in a change of 0.92 eV, against a bar of 0.35 and 1.76 for predicting no change", "least_change_taken_as_resolved": "0.95 eV"}, "conduction offset": {"bar": "missed, with a mean error in a change of 0.70 eV, against a bar of 0.35 and 1.42 for predicting no change", "least_change_taken_as_resolved": "0.95 eV"}}}, "warnings": ["Only those faces of Ba₃P₁₄ that have small cells were tried, so it may have one of lower energy.", "Only those faces of Si₃N₄ that have small cells were tried, so it may have one of lower energy.", "Nothing tests how far the two crystals would react in time, or whether this interface could be grown. Other faces, endings or oxygen contents can give very different values."], "caution": "Some of these results are doubtful; see the notes after them.", "substrate": {"formula": "Ba3P14", "space_group": "P2_1/c", "lattice_lengths_A": [6.536, 12.994, 11.892], "face": "(10-1)", "cells_in_the_ending": 1, "outer_planes_before_relaxing": "P, P at 0.4 Å, Ba at 0.8 Å, P₂ at 1.8 Å (the cut goes through a plane of P₅, and leaves it partly filled, with P)", "on_the_relaxed_bare_face": "each element's outermost atom lies at a depth of 0.0 Å for P and 1.2 Å for Ba", "hse06_gap_eV": 2.43, "r2scan_rvv10_gap_without_spin_orbit_coupling_eV": 1.98, "spin_orbit_coupling_included": true, "bare_ionisation_energy_eV": 5.18, "bare_electron_affinity_eV": 2.74}, "film": {"formula": "Si3N4", "space_group": "P31c", "lattice_lengths_A": [7.744, 7.744, 5.614], "face": "(10-10)", "cells_in_the_ending": 1, "outer_planes_before_relaxing": "Si, SiN at 0.7 Å, N₄ at 1.2 Å, Si at 1.7 Å (the cut goes through a plane of Si₂, and leaves it partly filled, with Si)", "on_the_relaxed_bare_face": "each element's outermost atom lies at a depth of 0.0 Å for Si and 0.2 Å for N", "note": "The lattice lengths are the unstrained crystal's, and the bare levels the strained film's.", "hse06_gap_eV": 6.14, "r2scan_rvv10_gap_without_spin_orbit_coupling_eV": 5.31, "spin_orbit_coupling_included": false, "bare_ionisation_energy_eV": 6.55, "bare_electron_affinity_eV": 0.41}, "fit": "3 cells of Si₃N₄(10-10) on 1 of Ba₃P₁₄(10-1), with [1-213] along [101], in 129.8 Å² and 354 atoms; the film is strained by +4.6% and −4.9% in the plane and +0.4% along its normal", "values": {"valence_offset_eV": 0.04, "conduction_offset_eV": 3.75, "work_of_separation_J_per_m2": 1.09, "shortest_distance_across_A": 1.7, "interface_dipole_eV": 1.42, "alignment": "between types I and II, as the two valence edges are nearly level"}, "standard_errors": {}, "definitions": {"valence_offset_eV": "The film's valence edge less the substrate's.", "conduction_offset_eV": "The film's conduction edge less the substrate's.", "work_of_separation_J_per_m2": "The energy to part the interface into two relaxed slabs, with the film still strained.", "shortest_distance_across_A": "The shortest distance between an atom of the substrate and one of the film.", "interface_dipole_eV": "How far joining raises the film's levels against the substrate's, from where a common vacuum level puts them."}, "search": ["the learned potential PET-MAD, with D3's dispersion, relaxed 64 placings of 2 pairs of endings, and has a work of separation of 1.23 J/m² for this one", "Ba₃P₁₄ ends, before relaxing and in one cell of its face, in P, P at 0.4 Å, Ba at 0.8 Å, P₂ at 1.8 Å (the cut goes through a plane of P₅, and leaves it partly filled, with P)", "Si₃N₄ ends, before relaxing and in one cell of its face, in Si, SiN at 0.7 Å, N₄ at 1.2 Å, Si at 1.7 Å (the cut goes through a plane of Si₂, and leaves it partly filled, with Si)"], "other_endings": ["in the same DFT with Si₃N₄ ending in N₂, Si₂N at 0.5 Å, Si at 1.1 Å, Si at 1.7 Å (the cut goes through a plane of N₄, and leaves it partly filled, with N₂), which ranks 0.55 J/m² behind: valence offset −1.56 eV, conduction offset +2.15 eV, dipole +1.70 eV and work of separation 0.65 J/m², with a bare ionisation energy of 8.43 eV for Si₃N₄ and N–P nearest across (its joined cell's furthest atom, of N, moved 1.58 Å; less sure, for a rearranged joined cell and a rearranged bare slab)"], "bonding": "shortest distance across 1.70 Å (N–P, the film's atom first); contacts within 1.17 times their covalent radii and 0.7 Å of both atoms' shortest: N–P 1.5 per nm² at 1.70 Å, Si–P 2.3 per nm² at 2.23–2.34 Å, N–Ba 2.3 per nm² at 2.51–2.90 Å, Si–Ba 0.8 per nm² at 3.23 Å", "structure": {"cell_A": [[9.986, 0.0, 0.0], [0.0, 12.994, 0.0], [0.0, 0.0, 56.0]], "symbols": "P P Ba P P P P P Ba P P P P P P P Ba Ba P P P P P P P Ba P P P P P P P Ba Ba P P P P P P P Ba P P P P P P P Ba Ba P P P P P P P Ba P P P P P P P Ba Ba P P P P P P P Ba P P P P P P P Ba Ba P P P P P P P Ba P P P P P Ba P P Si Si N N N N N Si Si Si Si N N N N N N Si Si Si Si N N N N N Si Si Si Si N N N N N Si Si Si Si N N N N N N Si Si Si Si N N N N N Si Si Si Si N N N N N Si Si Si Si N N N N N N Si Si Si Si N N N N N Si Si Si Si N N N N N Si Si Si Si N N N N N N Si Si Si Si N N N N N Si Si Si Si N N N N N Si Si Si Si N N N N N N Si Si Si Si N N N N N Si Si Si Si N N N N N Si Si Si Si N N N N N N Si Si Si Si N N N N N Si Si Si Si N N N N N Si Si Si Si N N N N N N Si Si Si Si N N N N N Si Si Si Si N N N N N Si Si Si Si N N N N N N Si Si Si Si N N N N N Si Si Si Si N N N N N Si Si Si Si N N N N N N Si Si Si Si N N N N N Si Si", "substrate_atoms": 102, "positions_from_the_learned_potential_A": [[2.06, 5.46, 7.3], [2.89, 3.46, 7.67], [9.08, 4.78, 8.51], [4.71, 3.88, 8.83], [1.55, 2.73, 9.26], [2.1, 6.17, 9.31], [8.72, 8.34, 9.49], [6.65, 7.5, 9.71], [9.95, 12.92, 10.27], [3.83, 5.17, 10.29], [6.99, 0.93, 10.52], [1.7, 4.38, 10.67], [8.32, 6.6, 10.9], [8.81, 10.0, 10.84], [7.95, 2.84, 11.02], [5.65, 8.83, 11.07], [3.97, 2.03, 11.46], [1.33, 8.31, 12.0], [9.69, 2.36, 12.27], [7.35, 9.34, 12.34], [6.57, 3.61, 12.52], [6.95, 0.13, 12.54], [3.65, 11.07, 12.66], [8.29, 7.41, 12.88], [1.54, 11.88, 12.94], [5.14, 6.48, 13.23], [8.66, 1.06, 13.66], [1.96, 5.66, 13.85], [6.59, 1.92, 13.89], [3.25, 12.89, 13.96], [3.72, 9.43, 14.09], [2.86, 3.7, 14.23], [0.6, 10.6, 14.37], [8.87, 4.54, 14.64], [6.34, 11.03, 15.2], [4.63, 4.1, 15.46], [2.36, 10.2, 15.61], [1.5, 2.93, 15.75], [1.98, 6.39, 15.88], [8.62, 8.42, 15.95], [3.27, 12.17, 15.98], [6.5, 7.6, 16.2], [0.1, 0.0, 16.55], [3.69, 5.39, 16.9], [6.92, 0.83, 17.12], [1.57, 4.57, 17.15], [8.21, 6.6, 17.22], [8.69, 10.06, 17.35], [7.83, 2.8, 17.49], [5.57, 8.89, 17.64], [3.85, 1.96, 17.91], [1.32, 8.46, 18.46], [9.59, 2.39, 18.73], [7.33, 9.29, 18.88], [6.47, 3.56, 19.02], [6.94, 0.11, 19.15], [3.6, 11.07, 19.22], [8.24, 7.32, 19.25], [1.48, 11.89, 19.47], [5.07, 6.5, 19.82], [8.66, 1.1, 20.17], [1.9, 5.67, 20.39], [6.54, 1.92, 20.42], [3.2, 12.89, 20.49], [3.67, 9.43, 20.62], [2.81, 3.7, 20.76], [0.55, 10.6, 20.91], [8.82, 4.54, 21.18], [6.29, 11.03, 21.73], [4.57, 4.1, 22.0], [2.31, 10.2, 22.15], [1.45, 2.93, 22.29], [1.93, 6.33, 22.41], [8.53, 8.45, 22.48], [3.21, 12.15, 22.52], [6.42, 7.65, 22.75], [0.06, 0.09, 23.11], [3.64, 5.37, 23.48], [7.01, 0.75, 24.0], [1.51, 4.55, 23.73], [8.12, 6.65, 23.83], [8.62, 10.14, 23.85], [7.89, 2.74, 24.47], [5.47, 8.94, 24.2], [3.95, 1.81, 24.17], [1.14, 8.35, 24.63], [9.43, 2.34, 25.98], [7.27, 9.36, 25.38], [6.22, 3.58, 25.6], [6.55, 0.13, 26.01], [3.43, 11.87, 25.97], [8.15, 7.41, 25.85], [1.51, 12.94, 26.09], [5.11, 6.43, 26.4], [8.04, 1.24, 27.19], [6.0, 2.07, 27.11], [3.23, 0.84, 27.18], [3.18, 9.93, 26.92], [0.23, 11.82, 27.45], [5.99, 10.69, 28.24], [1.03, 9.79, 27.31], [3.53, 0.19, 29.35], [9.44, 11.44, 48.7], [9.04, 1.69, 47.97], [7.38, 1.71, 48.47], [9.44, 12.97, 48.17], [0.12, 2.82, 48.34], [1.56, 6.07, 48.18], [2.73, 3.5, 47.88], [2.87, 5.09, 47.54], [3.73, 2.4, 47.06], [9.47, 12.76, 46.36], [1.23, 2.89, 47.11], [2.34, 1.63, 46.39], [9.14, 1.4, 46.18], [3.11, 5.35, 45.86], [4.8, 3.14, 45.87], [7.66, 3.55, 45.84], [0.71, 3.91, 45.73], [2.38, 0.23, 45.42], [7.79, 1.92, 45.32], [2.0, 4.58, 44.79], [4.55, 3.01, 44.18], [1.24, 5.71, 43.75], [2.96, 3.59, 43.76], [2.02, 0.37, 43.69], [7.86, 2.01, 43.62], [9.1, 12.55, 43.29], [0.83, 12.26, 43.03], [3.34, 0.86, 42.68], [8.34, 0.86, 42.44], [2.49, 3.6, 42.09], [0.78, 3.89, 41.83], [2.87, 2.01, 41.5], [3.68, 4.7, 41.43], [7.97, 3.61, 41.35], [9.54, 1.39, 41.32], [9.56, 3.04, 40.91], [0.37, 0.26, 40.3], [2.9, 1.88, 39.77], [7.37, 0.22, 39.76], [8.98, 12.51, 39.53], [2.76, 3.5, 39.22], [9.82, 3.17, 39.2], [1.5, 1.0, 39.19], [1.09, 5.66, 39.17], [7.31, 1.68, 38.86], [9.04, 11.05, 38.63], [1.24, 4.04, 38.61], [8.69, 2.43, 38.08], [1.24, 0.87, 37.47], [7.88, 3.56, 37.06], [9.64, 1.44, 37.04], [8.67, 11.2, 36.95], [1.21, 4.18, 36.88], [2.45, 1.72, 36.55], [4.16, 1.43, 36.3], [0.02, 11.68, 35.95], [1.68, 3.02, 35.7], [9.15, 1.43, 35.35], [7.44, 1.73, 35.09], [9.55, 12.86, 34.8], [0.34, 2.57, 34.69], [1.3, 5.75, 34.62], [2.9, 3.54, 34.62], [2.89, 5.18, 34.18], [3.65, 2.4, 33.58], [9.58, 12.77, 33.1], [0.67, 2.47, 32.98], [2.28, 1.7, 32.76], [9.36, 1.38, 32.55], [6.46, 0.95, 32.49], [8.21, 11.88, 32.57], [7.49, 3.52, 32.25], [0.69, 3.81, 31.96], [2.4, 0.25, 31.9], [7.84, 1.91, 31.98], [2.1, 4.57, 31.25], [4.48, 2.97, 30.72], [1.06, 5.71, 30.51], [3.16, 3.86, 30.12], [2.02, 0.35, 30.13], [7.8, 2.12, 30.26], [9.11, 12.64, 30.0], [0.75, 12.26, 29.61], [7.87, 0.71, 29.44], [2.78, 7.11, 48.7], [2.39, 10.35, 47.97], [0.72, 10.37, 48.47], [2.78, 8.64, 48.17], [3.45, 11.49, 48.34], [4.88, 1.74, 48.18], [6.06, 12.16, 47.88], [6.2, 0.76, 47.54], [7.06, 11.06, 47.06], [2.82, 8.43, 46.36], [4.56, 11.55, 47.11], [5.67, 10.29, 46.39], [2.49, 10.06, 46.18], [6.44, 1.02, 45.86], [8.13, 11.8, 45.87], [1.0, 12.21, 45.84], [4.04, 12.57, 45.73], [5.71, 8.89, 45.42], [1.13, 10.58, 45.32], [5.33, 0.25, 44.79], [7.87, 11.68, 44.18], [4.57, 1.38, 43.75], [6.29, 12.25, 43.76], [5.34, 9.03, 43.69], [1.21, 10.67, 43.62], [2.45, 8.22, 43.29], [4.16, 7.93, 43.03], [6.67, 9.52, 42.68], [1.68, 9.52, 42.44], [5.82, 12.26, 42.09], [4.11, 12.55, 41.83], [6.2, 10.67, 41.5], [7.01, 0.37, 41.43], [1.31, 12.27, 41.35], [2.89, 10.05, 41.32], [2.91, 11.7, 40.91], [3.7, 8.93, 40.3], [6.23, 10.54, 39.77], [0.72, 8.88, 39.76], [2.32, 8.18, 39.53], [6.09, 12.16, 39.22], [3.16, 11.84, 39.2], [4.83, 9.66, 39.19], [4.42, 1.33, 39.17], [0.65, 10.34, 38.86], [2.38, 6.72, 38.63], [4.57, 12.71, 38.61], [2.03, 11.09, 38.08], [4.57, 9.53, 37.47], [1.23, 12.22, 37.06], [2.98, 10.1, 37.04], [2.02, 6.86, 36.95], [4.53, 12.84, 36.88], [5.78, 10.39, 36.55], [7.48, 10.09, 36.3], [3.34, 7.35, 35.95], [5.01, 11.68, 35.7], [2.49, 10.09, 35.35], [0.78, 10.39, 35.09], [2.89, 8.52, 34.78], [3.72, 11.18, 34.66], [4.61, 1.41, 34.62], [6.25, 12.21, 34.63], [6.21, 0.85, 34.19], [7.06, 11.11, 33.6], [2.86, 8.38, 33.06], [4.11, 11.01, 32.97], [5.77, 10.44, 32.63], [2.75, 10.02, 32.51], [9.83, 9.7, 32.51], [1.47, 7.53, 32.53], [1.12, 12.23, 32.49], [4.01, 12.49, 32.05], [6.28, 9.33, 31.34], [1.23, 10.6, 32.0], [5.42, 0.27, 31.29], [7.96, 11.7, 30.89], [4.47, 1.31, 30.24], [6.62, 12.59, 30.17], [5.21, 9.16, 30.06], [1.14, 10.75, 30.27], [2.42, 8.22, 29.91], [4.04, 8.04, 30.43], [1.14, 9.27, 29.46], [6.11, 2.78, 48.7], [5.71, 6.02, 47.97], [4.05, 6.04, 48.47], [6.11, 4.31, 48.17], [6.78, 7.16, 48.34], [8.21, 10.4, 48.18], [9.38, 7.83, 47.88], [9.53, 9.42, 47.54], [0.4, 6.73, 47.06], [6.15, 4.1, 46.36], [7.89, 7.22, 47.11], [9.0, 5.96, 46.39], [5.82, 5.73, 46.18], [9.77, 9.68, 45.86], [1.47, 7.47, 45.87], [4.33, 7.88, 45.84], [7.36, 8.24, 45.73], [9.04, 4.56, 45.42], [4.46, 6.25, 45.32], [8.66, 8.91, 44.79], [1.22, 7.35, 44.18], [7.9, 10.04, 43.75], [9.61, 7.92, 43.76], [8.67, 4.7, 43.69], [4.53, 6.34, 43.62], [5.78, 3.89, 43.29], [7.48, 3.6, 43.03], [0.02, 5.19, 42.68], [5.01, 5.19, 42.44], [9.15, 7.93, 42.09], [7.44, 8.22, 41.83], [9.52, 6.34, 41.5], [0.35, 9.03, 41.43], [4.64, 7.94, 41.35], [6.22, 5.72, 41.32], [6.24, 7.37, 40.91], [7.02, 4.59, 40.3], [9.56, 6.21, 39.77], [4.05, 4.55, 39.76], [5.65, 3.85, 39.53], [9.42, 7.83, 39.22], [6.49, 7.5, 39.2], [8.16, 5.33, 39.19], [7.75, 9.99, 39.17], [3.98, 6.01, 38.86], [5.71, 2.38, 38.63], [7.9, 8.37, 38.61], [5.36, 6.76, 38.08], [7.9, 5.2, 37.47], [4.56, 7.89, 37.06], [6.31, 5.77, 37.04], [5.34, 2.53, 36.95], [7.86, 8.51, 36.88], [9.1, 6.05, 36.55], [0.83, 5.76, 36.3], [6.67, 3.02, 35.95], [8.34, 7.35, 35.7], [5.82, 5.76, 35.35], [4.11, 6.06, 35.09], [6.16, 4.16, 34.77], [7.05, 6.84, 34.66], [7.97, 10.08, 34.62], [9.57, 7.88, 34.63], [9.56, 9.51, 34.19], [0.36, 6.75, 33.58], [6.11, 4.03, 33.05], [7.41, 6.68, 32.93], [9.06, 6.06, 32.65], [6.02, 5.67, 32.55], [3.15, 5.28, 32.5], [4.74, 3.09, 32.45], [4.22, 7.85, 32.22], [7.41, 8.13, 31.98], [9.57, 5.06, 31.24], [4.52, 6.19, 31.96], [8.8, 8.93, 31.29], [1.23, 7.31, 30.83], [7.74, 10.08, 30.53], [9.91, 8.26, 30.18], [8.43, 4.96, 30.05], [4.44, 6.36, 30.25], [5.68, 3.9, 29.93], [7.32, 3.83, 30.43], [4.39, 4.97, 29.24]], "relaxed_positions_A": [[2.06, 5.46, 7.3], [2.89, 3.46, 7.67], [9.08, 4.78, 8.51], [4.71, 3.88, 8.83], [1.55, 2.73, 9.26], [2.1, 6.17, 9.31], [8.72, 8.34, 9.49], [6.65, 7.5, 9.71], [9.95, 12.92, 10.27], [3.83, 5.17, 10.29], [6.99, 0.93, 10.52], [1.7, 4.38, 10.67], [8.32, 6.6, 10.9], [8.81, 10.0, 10.84], [7.95, 2.84, 11.02], [5.65, 8.83, 11.07], [3.97, 2.03, 11.46], [1.33, 8.31, 12.0], [9.69, 2.36, 12.27], [7.35, 9.34, 12.34], [6.57, 3.61, 12.52], [6.95, 0.13, 12.54], [3.65, 11.07, 12.66], [8.29, 7.41, 12.88], [1.54, 11.88, 12.94], [5.14, 6.48, 13.23], [8.66, 1.06, 13.66], [1.96, 5.66, 13.85], [6.59, 1.92, 13.89], [3.25, 12.89, 13.96], [3.72, 9.43, 14.09], [2.86, 3.7, 14.23], [0.6, 10.6, 14.37], [8.87, 4.54, 14.64], [6.34, 11.03, 15.2], [4.63, 4.1, 15.46], [2.36, 10.2, 15.61], [1.5, 2.93, 15.75], [1.98, 6.39, 15.88], [8.62, 8.42, 15.95], [3.27, 12.17, 15.98], [6.5, 7.6, 16.2], [0.1, 0.0, 16.55], [3.69, 5.39, 16.9], [6.92, 0.83, 17.12], [1.57, 4.57, 17.15], [8.21, 6.6, 17.22], [8.69, 10.06, 17.35], [7.83, 2.8, 17.49], [5.57, 8.89, 17.64], [3.85, 1.96, 17.91], [1.32, 8.46, 18.46], [9.59, 2.39, 18.73], [7.33, 9.29, 18.88], [6.47, 3.56, 19.02], [6.94, 0.11, 19.15], [3.6, 11.07, 19.22], [8.24, 7.32, 19.25], [1.48, 11.89, 19.47], [5.07, 6.5, 19.82], [8.66, 1.1, 20.17], [1.9, 5.67, 20.39], [6.54, 1.92, 20.42], [3.2, 12.89, 20.49], [3.67, 9.43, 20.62], [2.81, 3.7, 20.76], [0.55, 10.6, 20.91], [8.82, 4.54, 21.18], [6.29, 11.03, 21.73], [4.57, 4.1, 22.0], [2.31, 10.2, 22.15], [1.45, 2.93, 22.29], [1.95, 6.35, 22.4], [8.55, 8.46, 22.46], [3.2, 12.16, 22.52], [6.43, 7.65, 22.76], [0.04, 0.09, 23.13], [3.65, 5.38, 23.48], [7.01, 0.74, 23.98], [1.54, 4.55, 23.73], [8.14, 6.64, 23.77], [8.66, 10.12, 23.84], [7.87, 2.74, 24.44], [5.51, 8.94, 24.23], [3.99, 1.82, 24.19], [1.21, 8.32, 24.68], [9.38, 2.39, 25.96], [7.33, 9.34, 25.39], [6.22, 3.64, 25.58], [6.54, 0.14, 25.98], [3.43, 11.87, 25.94], [8.23, 7.38, 25.8], [1.5, 12.89, 26.04], [5.24, 6.51, 26.54], [8.0, 1.27, 27.19], [5.96, 2.13, 27.08], [3.15, 0.88, 27.14], [3.2, 9.94, 26.89], [0.22, 11.8, 27.45], [6.03, 10.71, 28.26], [1.04, 9.8, 27.31], [3.53, 0.22, 29.35], [9.43, 11.43, 48.72], [9.03, 1.68, 47.99], [7.37, 1.7, 48.49], [9.43, 12.96, 48.18], [0.11, 2.82, 48.36], [1.55, 6.06, 48.2], [2.72, 3.49, 47.9], [2.87, 5.08, 47.56], [3.72, 2.39, 47.08], [9.47, 12.75, 46.38], [1.22, 2.88, 47.13], [2.33, 1.62, 46.41], [9.14, 1.39, 46.2], [3.1, 5.34, 45.88], [4.79, 3.13, 45.89], [7.65, 3.54, 45.85], [0.7, 3.9, 45.75], [2.38, 0.22, 45.44], [7.78, 1.91, 45.34], [1.99, 4.57, 44.81], [4.54, 3.0, 44.2], [1.23, 5.7, 43.77], [2.95, 3.58, 43.78], [2.01, 0.36, 43.7], [7.85, 2.0, 43.64], [9.1, 12.54, 43.31], [0.82, 12.25, 43.05], [3.34, 0.85, 42.7], [8.33, 0.85, 42.46], [2.48, 3.59, 42.1], [0.78, 3.88, 41.85], [2.86, 2.0, 41.52], [3.67, 4.69, 41.45], [7.96, 3.6, 41.37], [9.54, 1.38, 41.34], [9.56, 3.03, 40.93], [0.36, 0.25, 40.32], [2.89, 1.87, 39.79], [7.37, 0.21, 39.78], [8.97, 12.5, 39.54], [2.75, 3.49, 39.24], [9.81, 3.16, 39.22], [1.49, 0.99, 39.2], [1.09, 5.65, 39.18], [7.3, 1.67, 38.88], [9.03, 11.04, 38.64], [1.23, 4.03, 38.63], [8.68, 2.42, 38.1], [1.23, 0.86, 37.49], [7.88, 3.55, 37.08], [9.63, 1.43, 37.05], [8.66, 11.19, 36.97], [1.2, 4.17, 36.9], [2.44, 1.71, 36.57], [4.15, 1.42, 36.32], [0.01, 11.68, 35.96], [1.67, 3.01, 35.72], [9.14, 1.42, 35.37], [7.43, 1.72, 35.11], [9.54, 12.84, 34.81], [0.34, 2.55, 34.7], [1.29, 5.74, 34.64], [2.89, 3.53, 34.64], [2.88, 5.17, 34.19], [3.64, 2.39, 33.6], [9.57, 12.76, 33.11], [0.66, 2.47, 33.0], [2.27, 1.7, 32.76], [9.35, 1.37, 32.56], [6.45, 0.94, 32.5], [8.2, 11.87, 32.58], [7.47, 3.51, 32.25], [0.68, 3.8, 31.97], [2.38, 0.24, 31.91], [7.83, 1.9, 32.0], [2.09, 4.56, 31.26], [4.47, 2.97, 30.76], [1.05, 5.69, 30.5], [3.15, 3.84, 30.14], [2.02, 0.34, 30.13], [7.8, 2.12, 30.27], [9.09, 12.63, 30.0], [0.73, 12.26, 29.63], [7.84, 0.7, 29.46], [2.77, 7.1, 48.72], [2.38, 10.34, 47.99], [0.71, 10.36, 48.49], [2.77, 8.63, 48.18], [3.44, 11.48, 48.36], [4.88, 1.73, 48.2], [6.05, 12.16, 47.9], [6.2, 0.75, 47.56], [7.05, 11.05, 47.08], [2.81, 8.42, 46.38], [4.55, 11.54, 47.13], [5.66, 10.28, 46.41], [2.48, 10.05, 46.2], [6.43, 1.01, 45.88], [8.12, 11.79, 45.89], [0.99, 12.2, 45.85], [4.03, 12.56, 45.75], [5.7, 8.88, 45.44], [1.13, 10.57, 45.34], [5.32, 0.24, 44.81], [7.87, 11.67, 44.2], [4.56, 1.37, 43.77], [6.28, 12.24, 43.78], [5.34, 9.02, 43.7], [1.2, 10.66, 43.64], [2.44, 8.21, 43.31], [4.15, 7.92, 43.05], [6.66, 9.51, 42.7], [1.67, 9.51, 42.46], [5.81, 12.25, 42.1], [4.1, 12.54, 41.85], [6.19, 10.66, 41.52], [7.0, 0.36, 41.45], [1.31, 12.26, 41.37], [2.88, 10.04, 41.34], [2.9, 11.69, 40.93], [3.69, 8.92, 40.32], [6.22, 10.53, 39.79], [0.71, 8.87, 39.78], [2.31, 8.17, 39.54], [6.08, 12.15, 39.24], [3.16, 11.83, 39.22], [4.82, 9.66, 39.2], [4.41, 1.32, 39.18], [0.65, 10.34, 38.88], [2.37, 6.71, 38.64], [4.56, 12.7, 38.63], [2.02, 11.08, 38.1], [4.56, 9.52, 37.49], [1.22, 12.21, 37.08], [2.97, 10.1, 37.05], [2.01, 6.86, 36.97], [4.53, 12.83, 36.9], [5.77, 10.38, 36.57], [7.48, 10.08, 36.32], [3.34, 7.34, 35.96], [5.0, 11.68, 35.72], [2.48, 10.08, 35.37], [0.78, 10.38, 35.11], [2.88, 8.5, 34.78], [3.71, 11.16, 34.68], [4.6, 1.4, 34.63], [6.23, 12.2, 34.64], [6.2, 0.84, 34.21], [7.04, 11.1, 33.61], [2.85, 8.38, 33.06], [4.1, 11.01, 32.98], [5.75, 10.44, 32.62], [2.74, 10.01, 32.51], [9.82, 9.69, 32.52], [1.46, 7.52, 32.54], [1.1, 12.23, 32.48], [3.99, 12.49, 32.06], [6.26, 9.31, 31.34], [1.21, 10.59, 32.01], [5.4, 0.25, 31.31], [7.95, 11.68, 30.9], [4.46, 1.3, 30.26], [6.61, 12.59, 30.18], [5.2, 9.14, 30.03], [1.11, 10.73, 30.28], [2.4, 8.22, 29.92], [4.04, 8.02, 30.41], [1.12, 9.26, 29.47], [6.1, 2.77, 48.72], [5.71, 6.01, 47.99], [4.04, 6.03, 48.49], [6.1, 4.3, 48.18], [6.77, 7.15, 48.36], [8.2, 10.39, 48.2], [9.38, 7.82, 47.9], [9.52, 9.41, 47.56], [0.39, 6.72, 47.08], [6.14, 4.09, 46.38], [7.88, 7.21, 47.13], [8.99, 5.95, 46.41], [5.81, 5.72, 46.2], [9.76, 9.67, 45.88], [1.46, 7.46, 45.89], [4.32, 7.87, 45.85], [7.36, 8.23, 45.75], [9.03, 4.55, 45.44], [4.45, 6.24, 45.34], [8.65, 8.9, 44.81], [1.21, 7.34, 44.2], [7.89, 10.03, 43.77], [9.61, 7.91, 43.78], [8.66, 4.69, 43.7], [4.53, 6.33, 43.64], [5.77, 3.88, 43.31], [7.48, 3.59, 43.05], [0.01, 5.18, 42.7], [5.0, 5.18, 42.46], [9.14, 7.92, 42.1], [7.43, 8.21, 41.85], [9.52, 6.33, 41.52], [0.34, 9.02, 41.45], [4.63, 7.93, 41.37], [6.21, 5.71, 41.34], [6.23, 7.36, 40.93], [7.02, 4.59, 40.32], [9.55, 6.2, 39.79], [4.04, 4.54, 39.78], [5.64, 3.84, 39.54], [9.41, 7.82, 39.24], [6.48, 7.49, 39.22], [8.15, 5.32, 39.2], [7.74, 9.98, 39.18], [3.97, 6.0, 38.88], [5.7, 2.38, 38.64], [7.89, 8.37, 38.63], [5.35, 6.75, 38.1], [7.89, 5.19, 37.49], [4.55, 7.88, 37.08], [6.3, 5.76, 37.05], [5.34, 2.52, 36.97], [7.85, 8.5, 36.9], [9.1, 6.05, 36.57], [0.82, 5.75, 36.32], [6.66, 3.01, 35.96], [8.33, 7.34, 35.72], [5.81, 5.75, 35.37], [4.1, 6.05, 35.11], [6.15, 4.15, 34.79], [7.04, 6.82, 34.67], [7.95, 10.08, 34.64], [9.56, 7.87, 34.64], [9.55, 9.5, 34.21], [0.34, 6.73, 33.59], [6.1, 4.03, 33.07], [7.4, 6.67, 32.94], [9.05, 6.07, 32.63], [6.0, 5.67, 32.55], [3.14, 5.27, 32.51], [4.73, 3.08, 32.48], [4.21, 7.84, 32.2], [7.39, 8.12, 31.99], [9.55, 5.05, 31.24], [4.51, 6.17, 31.94], [8.78, 8.92, 31.31], [1.22, 7.29, 30.84], [7.72, 10.07, 30.53], [9.89, 8.25, 30.2], [8.4, 4.95, 30.05], [4.42, 6.35, 30.22], [5.66, 3.88, 29.94], [7.3, 3.82, 30.43], [4.35, 4.92, 29.21]], "largest_force_eV_per_A": 0.075}, "notes_on_the_results": {"warnings": ["Ba₃P₁₄'s bare levels, and so the dipole, are those of its partly filled plane, and may be far from a real surface's. So may the line-up, where the crystals hardly bond.", "Alone, the slab of Si₃N₄ has states deep in its gap, as a face that isn't fully reconstructed does. Its bare levels, the dipole and the work may therefore be far from a real surface's, and so may the line-up where the crystals hardly bond.", "The joined cell has rearranged, moving an atom of P in Ba₃P₁₄ by 1.9 Å, and another search could end elsewhere.", "The crystals have begun to react or mix, and the values include that. These atoms have lost at least half of their shortest bonds to their own crystal, and are bonded to the other: 1 P of Ba₃P₁₄ (from P to N)."]}, "run_times": ["structure search with the learned potential PET-MAD and D3 (354 atoms): 1,959 s on 16 vCPUs (Intel Xeon).", "r²SCAN+rVV10 potentials and edges of a bulk crystal in our DFT code, 2 runs (28 to 34 atoms): 8 to 13 s each on 16 vCPUs (AMD EPYC).", "HSE06 band edges of a bulk crystal in our DFT code (34 atoms): 10 s on 60 vCPUs (AMD EPYC).", "HSE06 band edges of a bulk crystal in our DFT code (28 atoms): 12 s on 16 vCPUs (AMD EPYC).", "r²SCAN+rVV10 relaxation of a slab in our DFT code, 5 runs (102 to 354 atoms): 110 to 2,750 s each on 16 vCPUs (AMD EPYC).", "r²SCAN+rVV10 single point of a slab in our DFT code, 5 runs (102 to 354 atoms): 31 to 314 s each on 16 vCPUs (AMD EPYC, Intel Xeon)."]}